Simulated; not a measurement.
{"formula": "NpP2S6", "space_group": "P4_2/m", "property": "effective masses", "method": {"name": "r²SCAN+rVV10 without spin–orbit coupling or phonons, as the bare bands' conductivity masses, averaged over each edge's carriers at 300 K", "program": "The DFT code and BoltzTraP2 26.3.1"}, "notes": ["A carrier's mass is the harmonic mean over directions.", "The distance to the next band is the least at one k-point, among the states within 0.1 eV of the edge.", "The masses are averaged over magnetic domains.", "The moments are held in their order, which a real crystal may have lost at 300 K. Another order, even of nearly the same energy, can halve or double a heavy mass.", "In reality an actinide's 5f bands are much changed by spin–orbit coupling and by correlation, which are left out, so the figures for any edge that is made of them are only a rough guide.", "The remaining notes are on the crystal's structure and ground state.", "A partly filled 5f shell has several states in r²SCAN, and a calculation can end in one that is up to 0.1 eV per atom above the lowest, with another gap and another ranking of the magnetic orders.", "The ground state's moments on neptunium are the spins alone, without the orbital moments that spin–orbit coupling brings. The real moments on neptunium, and their order, may be quite different, or they may vanish.", "r²SCAN puts the filled 5f levels of neptunium too high and the empty ones too low, so the real gap may be much wider than r²SCAN's.", "r²SCAN+rVV10 can choose the wrong magnetic order, or give one to a crystal that really has none."], "caution": "Some of these results are doubtful; see the notes after them.", "values": {"electron_mass_mₑ": 6.5, "electron_masses_by_direction_mₑ": {"in the ab plane": 4.7, "along c": 33}, "electron_density_of_states_mass_mₑ": 5.9, "effective_density_of_conduction_states_at_300_K_per_cm3": 3.6e+20, "distance_to_the_next_conduction_band_of_its_spin_eV": 0.06, "hole_mass_mₑ": 3.1, "hole_masses_by_direction_mₑ": {"in the ab plane": 2.8, "along c": 3.7}, "hole_density_of_states_mass_mₑ": 3.0, "effective_density_of_valence_states_at_300_K_per_cm3": 1.3e+20, "distance_to_the_next_valence_band_of_its_spin_eV": 0.08}, "structure": {"cell": {"a": 6.828, "c": 9.735}, "sites": [["Np", "2e", 0, 0, 0.25], ["P", "4j", 0.0606, 0.3472, 0], ["S", "4j", 0.1812, 0.8282, 0], ["S", "8k", 0.2188, 0.3184, 0.1731]], "relaxed_in": "r²SCAN+rVV10", "starting_structure": "a guess, made by putting other elements into another crystal's structure, and relaxing or resizing it with learned potentials"}, "ground_state": {"method": "r²SCAN+rVV10", "program": "dft", "energy_above_hull_meV_per_atom": 10, "magnetic_order": "antiferromagnetic"}, "notes_on_the_results": {"notes": ["The gap of these bands, 0.80 eV, is well under HSE06's, 1.81, so their edges may be other states than the real ones, or have other shapes.", "The magnetic cell is twice as large as the crystal's primitive cell. That folds the bands, so the next band can be the same one, brought from another wavevector.", "The remaining notes are on the crystal's structure and ground state.", "In its magnetic order, a distortion strains the crystal by up to 2.3% and shifts atoms by up to 0.07 Å, which is averaged out in the structure that is given."], "on_the_method": {"known_error": "We have no test on magnets or on bands as narrow as its electrons' and holes', whose masses depend strongly on the functional, and whose real carriers often hop as small polarons."}}, "run_times": {"this_property": ["r²SCAN+rVV10 single point with band energies, 5 runs (36 atoms, 64 k-points, spin-polarised): from 5.3 min (bands at 320 k-points) to 15 min (bands at 162 k-points) on 16 vCPUs, summing to 47 min.", "BoltzTraP2, band interpolation and Boltzmann transport (36 atoms, 24 bands, 404 irreducible k-points): 8 s on 4 vCPUs (AMD EPYC).", "Together these used 12 vCPU-hours."]}}